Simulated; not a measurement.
{"property": "how strain changes a point defect's energies", "host": "zinc-blende InP", "formula": "InP", "defect": "a vacancy of In paired with an interstitial H", "symbol": "v_In–H_i", "method": "Plane-wave PAW DFT, in a supercell of 256 sites with one k-point away from Γ, Gaussian smearing of 0.01 eV and no symmetry, at 0 K and without vibrations, dispersion or spin–orbit coupling. Each charge starts from its own lowest site, structure and spin, which a search of many sites, rebonded shapes and random moves had found in r²SCAN and HSE06, without strain and with an older build. Other low shapes or spins were tried again here, and any that came lower was taken. HSE06 relaxed the atoms to 0.005 eV/Å without strain, and to 0.01 at each strain of the series. DD-r²SCAN and r²SCAN each moved the atoms again, without strain. Each method has its own lattice and elastic constants, and its cutoff's middle is 510 eV in HSE06, 570 eV in DD-r²SCAN and 570 eV in r²SCAN. DD-r²SCAN is a dielectric-dependent global hybrid on r²SCAN, whose 10.3% of exact exchange is the inverse of r²SCAN's optical permittivity. Each relaxed cell was searched for lower electronic states, with an open shell's net spin held. A strained one starts from the unstrained structure and magnetic order, so another form may come lower under strain. Dipoles come from the stress less the perfect supercell's, averaged over the defect's own symmetry. Charged formation energies have Kumagai and Oba's correction, with r²SCAN's static permittivity and its slope in the strain. Their dipoles take the band edge's own slope, in place of the program's estimated offset.", "known_error": "Against measurements, and as a share of their mean size, HSE06 missed the volumes of 12 dopants in Si, Ge, GaAs and diamond by 20% on average, the pressure shifts of 16 levels in Si, Ge, GaAs and InP by 19%, and the traceless dipoles of 6 defects in Si and diamond by 26%, with every clear sign right. Most of those levels' shifts are largely the band's own. No other host was checked, and so no oxide or nitride.", "definitions": "Strain and stress are positive in tension. The conventional cell's a lies along x and its b in the plane of x and y, and tensors are listed as xx, yy, zz, yz, xz and xy. The elastic dipole is minus the formation energy's slope in the strain, with the atoms' chemical potentials fixed. The relaxation volume is that energy's slope in the pressure, where 1 Å³ is 6.24 meV/GPa. It's the crystal's change of volume at a fixed number of sites. An atom's listed neighbours are only its nearest, and may leave out bonds that are over about a tenth longer. So these volumes and the series leave out the new site that a vacancy's atom may take elsewhere, which its formation volume and enthalpy would include. A charged defect's values depend on where its electrons go, and have the Fermi level tied to the valence band's top unless they name the conduction band. Where a strain splits either edge, dipoles and slopes take its mean, while the series takes the highest valence state and the lowest conduction one. Under biaxial strain the crystal is a film on the named plane with a free face, and under uniaxial stress a bar along the named direction with free sides, both by linear elasticity. Slopes are for the printed orientation under each equivalent plane or direction. The series takes at each sign the one that lowers the energy most, as if the defect could turn. Each charge is oriented and turned by itself, so the difference of two charges' printed slopes needn't be a level's.", "notes": ["By the search it can also take the charge 0 and +1, at which it wasn't strained."], "host_crystal": {"space_group": "F-43m", "a_b_c_Å": {"HSE06": [5.902, 5.902, 5.902], "DD-r²SCAN": [5.892, 5.892, 5.892], "r²SCAN": [5.907, 5.907, 5.907]}, "volume_per_atom_Å3": {"HSE06": 25.7, "DD-r²SCAN": 25.57, "r²SCAN": 25.76}, "bulk_modulus_GPa": {"HSE06": 69, "DD-r²SCAN": 71, "r²SCAN": 68}, "elastic_constants_in_HSE06_GPa": {"C11": 100, "C12": 54, "C44": 47}, "band_gap_eV": {"HSE06": 1.36, "DD-r²SCAN": 1.53, "r²SCAN": 1.03}, "gap_under_pressure_meV_per_GPa": {"HSE06": 88.6, "DD-r²SCAN": 87.6, "r²SCAN": 85.4}, "dipole_to_add_per_unit_charge_for_the_conduction_band_in_HSE06_eV": [6.1, 6.1, 6.1, 0.0, 0.0, 0.0]}, "states": [{"charge": -1, "net_spin_μB": 1, "structure_in_HSE06": {"point_group_within_0.04_Å": "m", "in_words": "One H lies between the sites, with 1 P at 1.42 Å. A site of In, which in the perfect crystal has 4 neighbours at a mean 2.56 Å, is empty, with 2 P at 2.27 Å and 2 P at 2.71 to 2.72 Å from its middle. The largest moments, in μB, are 0.67 on P.", "nearest_atoms_Å": ["H 0.38 -0.38 0.36", "P 1.19 -1.19 1.21", "P -1.72 -0.93 -1.65", "P 0.93 1.71 -1.65", "P -1.95 1.95 1.19"]}, "Bader_charges_and_volumes_in_HSE06": "H -0.45 e and 9.4 Å³; the perfect host's In +0.99 e and 21.4 Å³; the perfect host's P -0.99 e and 30.0 Å³", "elastic_dipole_eV": {"HSE06": [-2.8, -2.8, -4.0, -0.6, 0.6, 1.1], "DD-r²SCAN": [-3.3, -3.3, -4.6, -0.7, 0.7, 1.3], "r²SCAN": [-4.0, -4.0, -5.4, -0.9, 0.9, 1.4]}, "relaxation_volume_Å3": {"HSE06": -7.5, "DD-r²SCAN": -8.5, "r²SCAN": -10.4}, "relaxation_volume_with_the_Fermi_level_at_the_conduction_band_Å3": {"HSE06": -21.7, "DD-r²SCAN": -22.5, "r²SCAN": -24.1}, "slopes_of_the_formation_energy": {"meV_per_%_of_biaxial_strain": {"(0 0 1)": {"HSE06": 14, "DD-r²SCAN": 16, "r²SCAN": 21}, "(0 1 0), (1 0 0)": {"HSE06": 38, "DD-r²SCAN": 43, "r²SCAN": 50}}, "meV_per_%_of_strain_under_uniaxial_stress": {"[1 1 0]": {"HSE06": -5, "DD-r²SCAN": -5, "r²SCAN": -3}, "[1 -1 0]": {"HSE06": 18, "DD-r²SCAN": 22, "r²SCAN": 24}, "[1 0 -1], [0 1 1]": {"HSE06": 25, "DD-r²SCAN": 29, "r²SCAN": 34}, "[0 1 -1], [1 0 1]": {"HSE06": 13, "DD-r²SCAN": 14, "r²SCAN": 15}}}}, {"charge": -2, "net_spin_μB": 0, "structure_in_HSE06": {"point_group_within_0.04_Å": "3m", "in_words": "One H lies between the sites, with 1 P at 1.42 Å. A site of In, which in the perfect crystal has 4 neighbours at a mean 2.56 Å, is empty, with 3 P at 2.28 Å and 1 P at 2.71 Å from its middle.", "nearest_atoms_Å": ["H -0.37 0.37 0.37", "P -1.19 1.19 1.19", "P -0.95 -1.69 -1.68", "P 1.68 0.95 -1.68", "P 1.68 -1.69 0.95"]}, "Bader_charges_and_volumes_in_HSE06": "H -0.43 e and 8.6 Å³", "elastic_dipole_eV": {"HSE06": [-5.5, -5.5, -5.5, -0.6, 0.6, 0.6], "DD-r²SCAN": [-5.9, -5.9, -5.9, -0.7, 0.7, 0.7], "r²SCAN": [-6.0, -6.0, -6.0, -0.7, 0.7, 0.7]}, "relaxation_volume_Å3": {"HSE06": -12.8, "DD-r²SCAN": -13.2, "r²SCAN": -14.0}, "relaxation_volume_with_the_Fermi_level_at_the_conduction_band_Å3": {"HSE06": -41.2, "DD-r²SCAN": -41.3, "r²SCAN": -41.4}, "slopes_of_the_formation_energy": {"meV_per_%_of_biaxial_strain": {"(0 0 1), (0 1 0), (1 0 0)": {"HSE06": 52, "DD-r²SCAN": 53, "r²SCAN": 54}}, "meV_per_%_of_strain_under_uniaxial_stress": {"[1 1 0], [0 1 -1], [1 0 1]": {"HSE06": 19, "DD-r²SCAN": 19, "r²SCAN": 20}, "[1 -1 0], [1 0 -1], [0 1 1]": {"HSE06": 32, "DD-r²SCAN": 34, "r²SCAN": 34}}}}], "levels": [{"transition": "(-1/-2)", "above_the_valence_band_eV": {"HSE06": 0.65, "DD-r²SCAN": 0.69, "r²SCAN": 0.44}, "growth_of_its_distance_from_the_valence_band_meV_per_GPa": {"HSE06": -33, "DD-r²SCAN": -29, "r²SCAN": -22}, "growth_of_its_distance_from_the_conduction_band_meV_per_GPa": {"HSE06": 122, "DD-r²SCAN": 117, "r²SCAN": 108}}], "agreement_of_the_methods": "Each of the defect's volumes and slopes has 3 methods. Of the 14 that aren't close to zero, they agree on every sign, and their range is a median 15% of the largest size. They agree on the order of the charges' volumes.", "series_in_HSE06": {"hydrostatic_pressure": {"volume_change_%": [-1.5, 0.0, 1.5], "pressure_GPa": [1.08, 0.0, -1.0], "band_gap_eV": [1.456, 1.364, 1.272], "charge_-1": {"change_in_formation_energy_meV": [-61, 0, 38], "mean_distance_from_H_to_its_1_nearest_P_Å": [1.416, 1.417, 1.417], "mean_distance_from_an_empty_site_of_In_to_its_neighbours_Å": [2.437, 2.49, 2.54]}, "charge_-2": {"change_in_formation_energy_meV": [-96, 0, 74], "mean_distance_from_H_to_its_1_nearest_P_Å": [1.418, 1.417, 1.418], "mean_distance_from_an_empty_site_of_In_to_its_neighbours_Å": [2.343, 2.386, 2.43]}, "(-1/-2)_above_the_valence_band_eV": [0.617, 0.653, 0.688]}, "biaxial_strain_on_(0 0 1)_unless_another_is_named": {"strain_%": [-2.0, -1.0, 0.0, 1.0, 2.0], "stress_GPa": [-2.05, -0.99, 0.0, 0.94, 1.82], "volume_change_per_unit_strain": 0.93, "band_gap_eV": [1.398, 1.384, 1.364, 1.24, 1.119], "rise_of_the_valence_top_beyond_its_mean_slope_meV": [75, 36, 0, 66, 127], "what_spin–orbit_coupling_would_add_to_that_rise_meV": [-3, -2, 0, -21, -28], "charge_-1": {"plane": ["(0 1 0)", "(0 1 0)", null, "(0 0 1)", "(0 0 1)"], "change_in_formation_energy_meV": [-208, -87, 0, -60, -132], "mean_distance_from_H_to_its_1_nearest_P_Å": [1.416, 1.417, 1.417, 1.417, 1.417], "mean_distance_from_an_empty_site_of_In_to_its_neighbours_Å": [2.413, 2.452, 2.49, 2.519, 2.55]}, "charge_-2": {"change_in_formation_energy_meV": [-293, -133, 0, -88, -185], "mean_distance_from_H_to_its_1_nearest_P_Å": [1.417, 1.417, 1.417, 1.418, 1.418], "mean_distance_from_an_empty_site_of_In_to_its_neighbours_Å": [2.335, 2.36, 2.386, 2.413, 2.442]}, "(-1/-2)_above_the_valence_band_eV": [0.569, 0.606, 0.653, 0.625, 0.599]}, "uniaxial_stress_along_[1 1 0]_unless_another_is_named": {"strain_%": [-1.0, 0.0, 1.0], "stress_GPa": [-0.97, 0.0, 0.94], "volume_change_per_unit_strain": 0.46, "band_gap_eV": [1.339, 1.364, 1.302], "rise_of_the_valence_top_beyond_its_mean_slope_meV": [51, 0, 32], "what_spin–orbit_coupling_would_add_to_that_rise_meV": [-18, 0, -8], "charge_-1": {"direction": ["[1 0 -1]", null, "[1 1 0]"], "change_in_formation_energy_meV": [-84, 0, -40], "mean_distance_from_H_to_its_1_nearest_P_Å": [1.416, 1.417, 1.416], "mean_distance_from_an_empty_site_of_In_to_its_neighbours_Å": [2.469, 2.49, 2.503]}, "charge_-2": {"direction": ["[1 -1 0]", null, "[1 1 0]"], "change_in_formation_energy_meV": [-140, 0, -49], "mean_distance_from_H_to_its_1_nearest_P_Å": [1.417, 1.417, 1.418], "mean_distance_from_an_empty_site_of_In_to_its_neighbours_Å": [2.374, 2.386, 2.399]}, "(-1/-2)_above_the_valence_band_eV": [0.598, 0.653, 0.644]}}, "run_times": ["r²SCAN relaxation and search for lower states of the perfect supercell, in the DFT code (256 atoms): 238 s on 32 vCPUs (AMD EPYC).", "r²SCAN relaxation, in the DFT code, 2 runs (256 atoms): 241 to 409 s each on 32 vCPUs (AMD EPYC).", "HSE06 relaxation and search for lower states of the perfect supercell, in the DFT code (256 atoms): 87 s on one H200.", "HSE06 relaxation and search for lower states, in the DFT code (256 atoms): 116 s on one H100.", "HSE06 relaxations and searches for lower states under strain of the perfect supercell, in the DFT code, 5 runs (256 atoms): 165 to 314 s each on one H200.", "HSE06 relaxations and searches for lower states under strain of the perfect supercell, in the DFT code (256 atoms): 186 s on one H100.", "HSE06 relaxations and searches for lower states under strain, in the DFT code, 2 runs (256 atoms): 735 to 760 s each on one H200.", "HSE06 relaxation and search for lower states, in the DFT code (256 atoms): 97 s on one H200.", "DD-r²SCAN relaxation and search for lower states of the perfect supercell, in the DFT code (256 atoms): 119 s on one H200.", "DD-r²SCAN relaxation and search for lower states, in the DFT code, 2 runs (256 atoms): 135 to 153 s each on one H200.", "r²SCAN relaxation and search for lower states, in the DFT code, 2 runs (256 atoms): 230 to 397 s each on 32 vCPUs (AMD EPYC)."]}